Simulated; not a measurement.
{"material": "I4/mmm Ca₄P₂O(001) on Fm-3m CsH(100)", "family": "junctions of semiconductors and insulators", "design": {"substrate": "CsH", "film": "Ca4P2O", "fit": 1}, "method": "One abrupt interface between two stoichiometric slabs in vacuum, at 0 K, with the film strained to the substrate. Indices are on the axes of each space group's standard setting. Each crystal was relaxed beforehand in r²SCAN+rVV10 in VASP. The learned potential PET-MAD ranked its faces and endings, and with D3 chose the arrangement, and but for magnetic metals and some other magnets set the film's thinning and inner displacements and each slab's far face, which DFT holds as they are. r²SCAN+rVV10 in our DFT code (PAW, 480 eV, dipole correction) relaxed up to 6 Å on each side of the interface, and the same atoms of each slab alone, for up to three pairs of endings. The values are those of the pair with the highest work of separation less the cost of its two cuts, which is the potential's less what the bare slabs gain in DFT. Band edges are those of the unstrained bulk crystals in HSE06, plus any spin–orbit shift from r²SCAN in VASP, lined up by the atoms' potentials in each slab's middle, and followed to the interface along any field there.", "check_against_measurements": {"summary": "The valence offsets were compared with published measurements on 103 pairs, whatever face was measured, and the conduction offsets on 40, many of them derived from measured gaps. They were 0.91 and 0.93 eV off (root mean square). Half of the valence offsets were within 0.38 eV, but 19 missed by over 1 eV, and the worst by 3.9 eV. Sorted afterwards, those with a face that is said to be made neutral by a partly filled plane, or with a warning of a field, did no better than predicting no change, and those with a gap of over 6 eV were about 1.2 eV off. The work and the dipole are unchecked. About a fifth of the library was added after this comparison: most of its magnets, ordered alloys and semimetals, every crystal of over 24 atoms, and those with Pr, Nd or a noble gas.", "properties": {"valence offset": {"bar": "missed, with a mean error in a change of 0.92 eV, against a bar of 0.35 and 1.76 for predicting no change", "least_change_taken_as_resolved": "0.95 eV"}, "conduction offset": {"bar": "missed, with a mean error in a change of 0.70 eV, against a bar of 0.35 and 1.42 for predicting no change", "least_change_taken_as_resolved": "0.95 eV"}}}, "known_limit": "Our DFT code often warns that a k-mesh, which is shifted off Γ, lacks the crystal's symmetry. For 107 bulk crystals with that warning, the HSE06 gaps were within 0.1 eV of VASP's. Its effect on the slabs is untested.", "warnings": ["Nothing tests how far the two crystals would react in time, or whether this interface could be grown. Other faces, endings or oxygen contents can give very different values."], "substrate": {"formula": "CsH", "space_group": "Fm-3m", "lattice_lengths_A": [6.315, 6.315, 6.315], "face": "(100)", "cells_in_the_ending": 1, "outer_planes_before_relaxing": "CsH, CsH at 3.2 Å", "on_the_relaxed_bare_face": "each element's outermost atom lies at a depth of 0.0 Å for Cs and 0.1 Å for H", "hse06_gap_eV": 3.22, "r2scan_rvv10_gap_without_spin_orbit_coupling_eV": 2.56, "spin_orbit_coupling_included": true, "bare_ionisation_energy_eV": 3.62, "bare_electron_affinity_eV": 0.4}, "film": {"formula": "Ca4P2O", "space_group": "I4/mmm", "lattice_lengths_A": [4.483, 4.483, 15.008], "face": "(001)", "cells_in_the_ending": 1, "outer_planes_before_relaxing": "Ca, P at 0.6 Å, Ca₂O at 2.6 Å", "on_the_relaxed_bare_face": "each element's outermost atom lies at a depth of 0.0 Å for Ca, 0.4 Å for P and 2.4 Å for O", "note": "The lattice lengths are the unstrained crystal's, and the bare levels the strained film's.", "hse06_gap_eV": 2.04, "r2scan_rvv10_gap_without_spin_orbit_coupling_eV": 1.58, "spin_orbit_coupling_included": false, "bare_ionisation_energy_eV": 3.94, "bare_electron_affinity_eV": 1.91}, "fit": "1 cell of Ca₄P₂O(001) on 1 of CsH(100), with [100] along [011], in 19.9 Å² and 33 atoms; the film is strained by −0.4% and −0.4% in the plane and +0.4% along its normal", "values": {"valence_offset_eV": 1.87, "conduction_offset_eV": 0.69, "work_of_separation_J_per_m2": 0.78, "shortest_distance_across_A": 2.41, "interface_dipole_eV": 2.2, "alignment": "staggered (type II), with the lower conduction edge in CsH and the higher valence edge in Ca₄P₂O"}, "standard_errors": {}, "definitions": {"valence_offset_eV": "The film's valence edge less the substrate's.", "conduction_offset_eV": "The film's conduction edge less the substrate's.", "work_of_separation_J_per_m2": "The energy to part the interface into two relaxed slabs, with the film still strained.", "shortest_distance_across_A": "The shortest distance between an atom of the substrate and one of the film.", "interface_dipole_eV": "How far joining raises the film's levels against the substrate's, from where a common vacuum level puts them."}, "search": ["the learned potential PET-MAD, with D3's dispersion, relaxed 32 placings, and has a work of separation of 0.84 J/m² for this one", "CsH ends, before relaxing and in one cell of its face, in CsH, CsH at 3.2 Å", "Ca₄P₂O ends, before relaxing and in one cell of its face, in Ca, P at 0.6 Å, Ca₂O at 2.6 Å"], "other_endings": [], "bonding": "shortest distance across 2.41 Å (Ca–H, the film's atom first); contacts within 1.17 times their covalent radii and 0.7 Å of both atoms' shortest: Ca–H 5.0 per nm² at 2.41 Å, P–Cs 5.0 per nm² at 3.40 Å", "structure": {"cell_A": [[4.465, 0.0, 0.0], [0.0, 4.465, 0.0], [0.0, 0.0, 51.84]], "symbols": "Cs H Cs H Cs H Cs H Cs H Cs H Ca P Ca Ca O P Ca Ca P Ca Ca O P Ca Ca P Ca Ca O P Ca", "substrate_atoms": 12, "positions_from_the_learned_potential_A": [[2.23, 2.23, 6.52], [4.46, 4.46, 6.59], [0.01, 0.01, 9.68], [2.22, 2.23, 9.66], [2.23, 2.23, 12.84], [0.0, 0.0, 12.84], [0.0, 0.0, 16.0], [2.23, 2.23, 16.0], [2.25, 2.25, 19.12], [0.0, 0.01, 19.12], [0.04, 0.03, 22.25], [2.26, 2.25, 22.75], [2.27, 2.26, 45.32], [0.03, 0.02, 44.87], [2.27, 0.02, 42.8], [0.04, 2.25, 42.8], [2.27, 2.25, 42.84], [0.04, 0.02, 40.74], [2.27, 2.25, 40.18], [0.04, 0.02, 37.87], [2.27, 2.25, 37.31], [0.04, 2.25, 35.26], [2.27, 0.02, 35.26], [0.04, 0.02, 35.26], [2.27, 2.25, 33.21], [0.04, 0.02, 32.65], [2.27, 2.25, 30.34], [0.04, 0.02, 29.78], [2.26, 0.02, 27.72], [0.03, 2.25, 27.72], [2.27, 2.25, 27.72], [0.03, 0.02, 25.68], [2.27, 2.25, 25.12]], "relaxed_positions_A": [[2.23, 2.23, 6.52], [4.46, 4.46, 6.59], [0.01, 0.01, 9.68], [2.22, 2.23, 9.66], [2.23, 2.23, 12.84], [0.0, 0.0, 12.84], [0.0, 0.0, 16.0], [2.23, 2.23, 16.0], [2.24, 2.24, 19.19], [0.01, 0.01, 19.09], [0.03, 0.02, 22.26], [2.26, 2.25, 22.71], [2.26, 2.26, 45.29], [0.03, 0.02, 44.84], [2.26, 0.02, 42.77], [0.03, 2.25, 42.77], [2.26, 2.25, 42.82], [0.03, 0.02, 40.71], [2.27, 2.25, 40.15], [0.03, 0.02, 37.84], [2.27, 2.25, 37.28], [0.03, 2.25, 35.23], [2.27, 0.02, 35.23], [0.03, 0.02, 35.23], [2.27, 2.25, 33.18], [0.03, 0.02, 32.62], [2.27, 2.25, 30.31], [0.03, 0.02, 29.75], [2.27, 0.02, 27.69], [0.03, 2.25, 27.69], [2.27, 2.25, 27.66], [0.03, 0.02, 25.65], [2.27, 2.25, 25.12]], "largest_force_eV_per_A": 0.065}, "run_times": ["structure search with the learned potential PET-MAD and D3 (33 atoms): 90 s on 16 vCPUs (AMD EPYC).", "r²SCAN+rVV10 potentials and edges of a bulk crystal in our DFT code, 2 runs (2 to 7 atoms): 3 to 5 s each on 16 vCPUs (AMD EPYC).", "HSE06 band edges of a bulk crystal in our DFT code, 2 runs (2 to 7 atoms): 4 to 6 s each on 16 vCPUs (AMD EPYC).", "r²SCAN+rVV10 relaxation of a slab in our DFT code, 3 runs (12 to 33 atoms): 10 to 54 s each on 16 vCPUs (AMD EPYC).", "r²SCAN+rVV10 single point of a slab in our DFT code, 3 runs (12 to 33 atoms): 5 to 21 s each on 16 vCPUs (AMD EPYC, Intel Xeon)."]}